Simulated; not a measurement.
{"reaction": "Ti(CH3)2Cp2 + N2H4 → Ti(NH2NH)(CH3)2Cp + CpH", "what": "Protolysis in the gas: the NH2NH of N2H4 takes the place of Cp on Ti, and that leaves with its H.", "abbreviations": {"CpH": "cyclopentadiene, C5H6", "Cp": "cyclopentadienyl, C5H5"}, "about": "One reaction of two uncharged molecules in the gas. The first is a precursor for atomic layer or chemical vapour deposition, a fragment of one or the product of its earlier exchanges, and the other a co-reactant, etchant, by-product or radical that it may meet. Such reactions run where doses overlap, and are only analogues of those on a surface. The reaction was listed by rule, so the same pair may react faster in another way, and its molecules may never have been made. Each is taken as a monomer, though some, such as BH3 and many of Al's, dimerise. Formulas show which atoms are joined, and no multiple bonds.", "method": {"program": "PySCF 2.15.1, in Gaussian basis sets with density fitting. Elements beyond Kr have scalar-relativistic core potentials, and lighter ones no relativity.", "search": "The learned potential OrbMol-v2 searched each molecule's shapes, conformers and spins. It sought the path from random guesses with the bonds half made, and by drawing the free molecules together, and followed each saddle down on both sides. Isomers of one complex are taken to interconvert freely.", "structures": "The lowest few forms of each molecule and the lowest path's saddles were relaxed in ωB97X-D3(BJ), in def2-TZVP with def2-SVP on C and H. So were that path's intermediates, and the reactants' complex and the deepest one where the potential binds them by over 34 kJ/mol, in one whole spin. That functional also gave the harmonic vibrations (by finite differences), the dipoles, the Mayer bond orders and the Hirshfeld charges, whose free atoms are spherical, spin-restricted Hartree–Fock ones.", "energies": "Single points on those structures in def2-TZVPD, with no counterpoise correction. ωB97M-V is the main method, and each molecule has the spin that is lowest in it. Open shells are unrestricted, and so is a singlet saddle, pair's complex or molecule with a partly filled d shell, where ωB97X-D3(BJ) finds that lower. Those states were tested for stability only in that functional, from which the others start. The d⁰ molecules of Cr, Ru and Os were tested too, unless a doubt says otherwise, but are taken as open shells only where all four functionals prefer that by 8 kJ/mol or more, since exact exchange favours it. Other singlet molecules are restricted and untested. r²SCAN has no exact exchange, and usually puts barriers too low. Spin–orbit coupling is left out, but for the levels of free O, OH and halogen atoms, which are from separate first-order PBE0 runs in our DFT code.", "thermal_terms": "Ideal gases at 1 bar, of rigid rotors with unscaled harmonic vibrations, each in one conformer. The entropy of modes under about 100 cm⁻¹ is damped by Grimme's formula. All the methods share these terms.", "rates": "Transition-state theory from the free reactants over each saddle, with Eckart's tunnelling. That is in series with their meeting, as hard spheres 5 Å across, and with the products' parting, by detailed balance with such a meeting (or for a single product, with its falling apart at kT/h). They're forward rates, in the limit of high pressure, with any complex in a steady state. An error of 10 kJ/mol changes one eightfold at 300 °C. The shared entropies' error can be tenfold too, and isn't in the spread."}, "known_errors": ["Against measurements on small molecules, ωB97M-V missed three of our five marks. Its reaction enthalpies are off by 7 kJ/mol on average (8%) in 27 cases with no transition metal, which passed, and by 20 (24%) in 14 with one, which missed. Its 16 rates of abstraction are off threefold on average, which passed. Its 12 other rates are off twentyfold, and their changes between like cases by 106%, which missed. The worst are its only two of transition metals: Ti(NMe2)4 with NH3 is ten million times too slow, for no known reason, and Fe(CO)4 with H2, which changes spin, 20,000 times too fast. Its 20 activation energies are off by 7 kJ/mol (42%), which missed. In that order CCSD(T), which lacks that Ti case, is off by 6%, 16%, elevenfold, eightfold and 21%. Four more cases have no calculated rate. Nearly all the rates are of silanes and germanes, and none is of Mo, W, Ru, Rh or Ir, nor of an exchange between centres, a silylation, an addition to an oxo or a transfer of O.", "In 47 random cases with a rate, most of them small, a separate search from other random starts gave one over ten times higher in 1 (2%), by 300,000 times, and over ten times lower in 2.", "DFT refines only the potential's lowest saddle for a stage, unless that fails. "], "molecules": {"Ti(CH3)2Cp2": {"spin": "singlet", "reacting_bonds": ["Ti–C 2.36 Å, order 0.42; summed over that group's 5 donor atoms, 1.91"], "dipole_D": 1.65, "symmetry_number": 2}, "N2H4": {"spin": "singlet", "reacting_bonds": ["H–N 1.02 Å, order 0.99"], "dipole_D": 2.04, "symmetry_number": 2}, "Ti(NH2NH)(CH3)2Cp": {"spin": "singlet", "reacting_bonds": ["Ti–N 1.88 Å, order 0.93; summed over that group's 2 donor atoms, 1.32"], "dipole_D": 3.01, "symmetry_number": 1}, "CpH": {"spin": "singlet", "reacting_bonds": ["H–C 1.11 Å, order 0.92"], "dipole_D": 0.49, "symmetry_number": 2}}, "reaction_enthalpy_at_298_K_kJ_mol": {"ωB97M-V": 33.3, "PW6B95-D3(BJ)": 43.0, "PBE0-D3(BJ)": 31.4, "r²SCAN-D4": 21.0, "range": "22.0 kJ/mol, 68% of their mean size", "signs": "agree"}, "of_which_zero_point_kJ_mol": -12.0, "reaction_entropy_at_298_K_J_mol_K": 33.3, "ωB97M-V_reaction_free_energy_at_1_bar_kJ_mol": {"100 °C": 20.9, "200 °C": 17.5, "300 °C": 14.0, "400 °C": 10.4}, "paths": [{"whole_spin": "singlet", "tries": 228, "path": "The lowest found. A lower one may exist.", "stages": [{"saddle_between": "the reactants' complex and the products' complex, by descents on the potential, whose saddle is like this one", "imaginary_mode_cm-1": "1426i", "enthalpy_over_the_free_reactants_at_298_K_kJ_mol": {"ωB97M-V": 96.7, "PW6B95-D3(BJ)": 99.0, "PBE0-D3(BJ)": 71.6, "r²SCAN-D4": 58.3, "range": "40.7 kJ/mol, 50% of their mean size", "signs": "agree"}, "of_which_zero_point_kJ_mol": -17.7, "entropy_at_298_K_J_mol_K": -146.7, "parting": ["Ti–C 3.81 Å, order 0.07; summed over that group's 5 donor atoms, 0.12", "H–N 1.30 Å, order 0.38"], "forming": ["Ti–N 2.02 Å, order 0.69; summed over that group's 2 donor atoms, 1.17", "H–C 1.44 Å, order 0.53"], "charge_on_the_first_reactants_atoms_e": -0.26, "structure_Å": "Ti 0.00 0.00 0.00; C -0.25 -1.90 0.87; H 0.01 -2.01 1.93; H 0.35 -2.62 0.28; H -1.31 -2.18 0.75; C 2.08 0.00 -0.39; H 2.54 -0.48 0.50; H 2.56 0.98 -0.53; H 2.32 -0.64 -1.25; C -0.27 0.69 2.25; H -0.18 -0.02 3.07; C 0.77 1.47 1.71; H 1.81 1.45 2.02; C 0.23 2.26 0.66; H 0.79 2.94 0.02; C -1.15 1.98 0.57; H -1.85 2.39 -0.16; C -1.46 0.99 1.54; H -2.43 0.52 1.68; C -3.17 -1.27 -2.74; H -2.96 -1.74 -3.70; C -3.32 0.16 -2.52; H -3.54 0.88 -3.32; C -3.72 0.31 -1.15; H -3.96 1.26 -0.66; C -3.66 -0.93 -0.53; H -3.85 -1.13 0.52; C -3.34 -1.91 -1.52; H -3.24 -2.99 -1.34; N -0.68 0.36 -1.87; H -1.93 0.37 -2.21; H -0.15 0.93 -2.52; N -0.26 -1.00 -1.88; H -1.06 -1.59 -2.11; H 0.55 -1.19 -2.46"}]}], "rates": {"°C": [100, 200, 300, 400], "log10_rate_constant_cm3_per_molecule_and_s": {"ωB97M-V": [-27.1, -24.4, -22.6, -21.2], "PW6B95-D3(BJ)": [-27.4, -24.6, -22.8, -21.4], "PBE0-D3(BJ)": [-23.6, -21.6, -20.3, -19.3], "r²SCAN-D4": [-21.7, -20.2, -19.1, -18.3], "range": [5.7, 4.4, 3.7, 3.1]}, "ωB97M-V_log10_chance_per_collision": [-17.7, -15.1, -13.3, -12.0], "ωB97M-V_limited_at_300_°C_by": "a saddle", "ωB97M-V_tunnelling_factor_at_the_highest_saddle": [4.8, 2.4, 1.8, 1.5]}, "run_times": ["search over shapes, conformers and spins, with the learned potential OrbMol-v2 (29 atoms): 190 s on 16 vCPUs (AMD EPYC).", "ωB97X-D3(BJ) relaxations and vibrations, and single points in four functionals, in PySCF, 2 runs (24 to 29 atoms): 1,902 to 4,002 s each on 8 vCPUs (AMD EPYC).", "search over shapes, conformers and spins, with the learned potential OrbMol-v2, 3 runs (6 to 24 atoms): 16 to 82 s each on 4 vCPUs (AMD EPYC, Intel Xeon).", "ωB97X-D3(BJ) relaxations and vibrations, and single points in four functionals, in PySCF, 2 runs (6 to 11 atoms): 35 to 154 s each on 4 vCPUs (AMD EPYC).", "search for a reaction's path, with the learned potential OrbMol-v2, 2 runs (35 atoms): 4,233 to 4,539 s each on 16 vCPUs (AMD EPYC).", "ωB97X-D3(BJ) saddle search and vibrations, and single points in four functionals, in PySCF (35 atoms): 7,022 s on 16 vCPUs (AMD EPYC)."]}